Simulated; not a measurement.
{"series": "Ordered monolayers: R = benzyl; R–COOH → RCOO* + H*", "what_changes": "the face", "about": "These values are gathered from the members' own records, and the series may have further members that aren't given here. A pair of members is compared in the methods that have both. The methods disagree on it if two put it in opposite orders, each by more than any stated margin, and it's otherwise too close to tell if one is within that margin. Signs are counted likewise. A percentage is null where the mean size is within the margin. Agreement between methods doesn't show that they're right.", "quantities": [{"quantity": "the energy of the equation, per molecule, in eV", "methods_and_checks": ["Plane-wave PAW DFT in VASP 6.6.1, at 0 K with no vibrations. rev-vdW-DF2 relaxed the structures, and r²SCAN+rVV10, optB88-vdW and BEEF-vdW are single points on those. Each member's value is that of its density nearest to close packing, of up to three, leaving out any so crowded that a sparser layer is over 0.1 eV lower per molecule and lower even per area, and if possible any with an unbound molecule. Its note gives that density, which also moves its values. These calculations missed our marks against measured monolayers, as their changes of work function are off by 69 to 87%, mostly too negative, and their energies are unchecked. A second, harder search of 55 random layers found a packing over 0.1 eV lower for 3 of them, by up to 0.3 eV (16%). It moved their changes of work function, which depend strongly on the packing, by about 0.14 eV (12%) on average, and by up to 1.6 eV."], "members": [{"member": "bare AlN(10-10)", "note": "At 4.32 molecules per nm².", "rev-vdW-DF2": -4.36, "r²SCAN+rVV10": -4.64, "optB88-vdW": -4.65, "BEEF-vdW": -4.1}, {"member": "bare Cu₂O(111)", "note": "At 3.23 molecules per nm². Protons moved as it relaxed. In each cell the molecules have given none to the face, where by the equation they give 1. The values are of the relaxed structure. One of the face's Cu has moved by 1.7 Å under the layer, and the values include that change of the face.", "rev-vdW-DF2": -1.84, "r²SCAN+rVV10": -1.99, "optB88-vdW": -2.04, "BEEF-vdW": -1.52}, {"member": "bare GaN(10-10)", "note": "At 4.06 molecules per nm².", "rev-vdW-DF2": -3.49, "r²SCAN+rVV10": -3.8, "optB88-vdW": -3.79, "BEEF-vdW": -3.17}, {"member": "bare anatase TiO₂(101)", "note": "At 5.17 molecules per nm².", "rev-vdW-DF2": -1.39, "r²SCAN+rVV10": -1.58, "optB88-vdW": -1.69, "BEEF-vdW": -0.8}, {"member": "bare monoclinic HfO₂(-111)", "note": "At 4.58 molecules per nm².", "rev-vdW-DF2": -2.31, "r²SCAN+rVV10": -2.57, "optB88-vdW": -2.57, "BEEF-vdW": -1.78}, {"member": "bare monoclinic HfO₂(001)", "note": "At 3.79 molecules per nm². One of the face's O has moved by 0.8 Å under the layer, and the values include that change of the face.", "rev-vdW-DF2": -2.72, "r²SCAN+rVV10": -3.04, "optB88-vdW": -3.03, "BEEF-vdW": -2.0}, {"member": "bare monoclinic WO₃(001)", "note": "At 3.69 molecules per nm². Protons moved as it relaxed. In each cell the molecules have given none to the face, where by the equation they give 2. The values are of the relaxed structure.", "rev-vdW-DF2": -1.63, "r²SCAN+rVV10": -1.78, "optB88-vdW": -1.9, "BEEF-vdW": -1.16}, {"member": "bare monoclinic ZrO₂(-111)", "note": "At 4.51 molecules per nm².", "rev-vdW-DF2": -2.18, "r²SCAN+rVV10": -2.42, "optB88-vdW": -2.45, "BEEF-vdW": -1.72}, {"member": "bare rutile SnO₂(110)", "note": "At 3.11 molecules per nm².", "rev-vdW-DF2": -2.75, "r²SCAN+rVV10": -3.1, "optB88-vdW": -3.02, "BEEF-vdW": -2.37}, {"member": "bare rutile TiO₂(110)", "note": "At 3.49 molecules per nm².", "rev-vdW-DF2": -2.01, "r²SCAN+rVV10": -2.24, "optB88-vdW": -2.3, "BEEF-vdW": -1.45}, {"member": "bare wurtzite ZnO(10-10)", "note": "At 3.98 molecules per nm².", "rev-vdW-DF2": -2.47, "r²SCAN+rVV10": -2.71, "optB88-vdW": -2.77, "BEEF-vdW": -2.17}, {"member": "bare α-Al₂O₃(0001)", "note": "At 5.11 molecules per nm². One of the face's Al has moved by 1.9 Å under the layer, and the values include that change of the face.", "rev-vdW-DF2": -2.6, "r²SCAN+rVV10": -2.79, "optB88-vdW": -2.92, "BEEF-vdW": -2.13}], "agreement": {"margin": 0.1, "all methods": {"on_each_member's_sign": {"agree": 12, "disagree": 0}, "on_each_pair's_order": {"agree": 59, "disagree": 2, "too_close_to_tell": 5}}, "r²SCAN+rVV10 against rev-vdW-DF2": {"on_each_member's_sign": {"agree": 12, "disagree": 0}, "on_each_pair's_order": {"agree": 64, "disagree": 0, "too_close_to_tell": 2}, "mean_difference": -0.242, "mean_absolute_difference_as_percent_of_the_mean_size": 9.8, "mean_absolute_difference_in_changes_between_members_as_percent_of_their_mean_size": 8.4}, "optB88-vdW against rev-vdW-DF2": {"on_each_member's_sign": {"agree": 12, "disagree": 0}, "on_each_pair's_order": {"agree": 64, "disagree": 0, "too_close_to_tell": 2}, "mean_difference": -0.282, "mean_absolute_difference_as_percent_of_the_mean_size": 11.4, "mean_absolute_difference_in_changes_between_members_as_percent_of_their_mean_size": 3.7}, "BEEF-vdW against rev-vdW-DF2": {"on_each_member's_sign": {"agree": 12, "disagree": 0}, "on_each_pair's_order": {"agree": 60, "disagree": 2, "too_close_to_tell": 4}, "mean_difference": 0.448, "mean_absolute_difference_as_percent_of_the_mean_size": 18.1, "mean_absolute_difference_in_changes_between_members_as_percent_of_their_mean_size": 17.6}}}, {"quantity": "the change of work function, in eV", "methods_and_checks": ["Plane-wave PAW DFT in VASP 6.6.1, at 0 K with no vibrations. rev-vdW-DF2 relaxed the structures, and r²SCAN+rVV10, optB88-vdW and BEEF-vdW are single points on those. Each member's value is that of its density nearest to close packing, of up to three, leaving out any so crowded that a sparser layer is over 0.1 eV lower per molecule and lower even per area, and if possible any with an unbound molecule. Its note gives that density, which also moves its values. These calculations missed our marks against measured monolayers, as their changes of work function are off by 69 to 87%, mostly too negative, and their energies are unchecked. A second, harder search of 55 random layers found a packing over 0.1 eV lower for 3 of them, by up to 0.3 eV (16%). It moved their changes of work function, which depend strongly on the packing, by about 0.14 eV (12%) on average, and by up to 1.6 eV."], "members": [{"member": "bare AlN(10-10)", "note": "At 4.32 molecules per nm².", "rev-vdW-DF2": -0.78, "r²SCAN+rVV10": -0.75, "optB88-vdW": -0.78, "BEEF-vdW": -0.65}, {"member": "bare Cu₂O(111)", "note": "At 3.23 molecules per nm². Protons moved as it relaxed. In each cell the molecules have given none to the face, where by the equation they give 1. The values are of the relaxed structure. One of the face's Cu has moved by 1.7 Å under the layer, and the values include that change of the face.", "rev-vdW-DF2": -1.02, "r²SCAN+rVV10": -1.06, "optB88-vdW": -1.02, "BEEF-vdW": -0.93}, {"member": "bare GaN(10-10)", "note": "At 4.06 molecules per nm².", "rev-vdW-DF2": -0.81, "r²SCAN+rVV10": -0.76, "optB88-vdW": -0.79, "BEEF-vdW": -0.67}, {"member": "bare anatase TiO₂(101)", "note": "At 5.17 molecules per nm².", "rev-vdW-DF2": -0.8, "r²SCAN+rVV10": -0.73, "optB88-vdW": -0.8, "BEEF-vdW": -0.71}, {"member": "bare monoclinic HfO₂(-111)", "note": "At 4.58 molecules per nm².", "rev-vdW-DF2": -0.93, "r²SCAN+rVV10": -0.89, "optB88-vdW": -0.91, "BEEF-vdW": -0.79}, {"member": "bare monoclinic HfO₂(001)", "note": "At 3.79 molecules per nm². One of the face's O has moved by 0.8 Å under the layer, and the values include that change of the face.", "rev-vdW-DF2": -1.95, "r²SCAN+rVV10": -2.0, "optB88-vdW": -1.96, "BEEF-vdW": -1.91}, {"member": "bare monoclinic WO₃(001)", "note": "At 3.69 molecules per nm². Protons moved as it relaxed. In each cell the molecules have given none to the face, where by the equation they give 2. The values are of the relaxed structure.", "rev-vdW-DF2": -2.08, "r²SCAN+rVV10": -2.12, "optB88-vdW": -2.09, "BEEF-vdW": -2.07}, {"member": "bare monoclinic ZrO₂(-111)", "note": "At 4.51 molecules per nm².", "rev-vdW-DF2": -0.77, "r²SCAN+rVV10": -0.72, "optB88-vdW": -0.76, "BEEF-vdW": -0.64}, {"member": "bare rutile SnO₂(110)", "note": "At 3.11 molecules per nm².", "rev-vdW-DF2": -1.58, "r²SCAN+rVV10": -1.62, "optB88-vdW": -1.58, "BEEF-vdW": -1.51}, {"member": "bare rutile TiO₂(110)", "note": "At 3.49 molecules per nm².", "rev-vdW-DF2": -1.01, "r²SCAN+rVV10": -1.01, "optB88-vdW": -1.0, "BEEF-vdW": -0.91}, {"member": "bare wurtzite ZnO(10-10)", "note": "At 3.98 molecules per nm².", "rev-vdW-DF2": -0.43, "r²SCAN+rVV10": -0.36, "optB88-vdW": -0.43, "BEEF-vdW": -0.3}, {"member": "bare α-Al₂O₃(0001)", "note": "At 5.11 molecules per nm². One of the face's Al has moved by 1.9 Å under the layer, and the values include that change of the face.", "rev-vdW-DF2": -0.81, "r²SCAN+rVV10": -0.78, "optB88-vdW": -0.82, "BEEF-vdW": -0.76}], "agreement": {"margin": 0.3, "all methods": {"on_each_member's_sign": {"agree": 11, "disagree": 0, "too_close_to_tell": 1}, "on_each_pair's_order": {"agree": 37, "disagree": 0, "too_close_to_tell": 29}}, "r²SCAN+rVV10 against rev-vdW-DF2": {"on_each_member's_sign": {"agree": 12, "disagree": 0}, "on_each_pair's_order": {"agree": 37, "disagree": 0, "too_close_to_tell": 29}, "mean_difference": 0.0142, "mean_absolute_difference_as_percent_of_the_mean_size": 3.9, "mean_absolute_difference_in_changes_between_members_as_percent_of_their_mean_size": 9.7}, "optB88-vdW against rev-vdW-DF2": {"on_each_member's_sign": {"agree": 12, "disagree": 0}, "on_each_pair's_order": {"agree": 37, "disagree": 0, "too_close_to_tell": 29}, "mean_difference": 0.0025, "mean_absolute_difference_as_percent_of_the_mean_size": 0.7, "mean_absolute_difference_in_changes_between_members_as_percent_of_their_mean_size": 2.2}, "BEEF-vdW against rev-vdW-DF2": {"on_each_member's_sign": {"agree": 11, "disagree": 0, "too_close_to_tell": 1}, "on_each_pair's_order": {"agree": 37, "disagree": 0, "too_close_to_tell": 29}, "mean_difference": 0.0933, "mean_absolute_difference_as_percent_of_the_mean_size": 8.6, "mean_absolute_difference_in_changes_between_members_as_percent_of_their_mean_size": 9.2}}}]}